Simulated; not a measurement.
{"material": "amorphous As₁₆Sb₈Se₇₆", "family": "chalcogenide glasses", "design": {"Ge": 0, "As": 16, "Sb": 8, "Si": 0, "Ga": 0, "chalcogens": {"Se": 100}}, "nominal_atomic_percent": {"As": 16, "Sb": 8, "Se": 76.0}, "method": "One small cell of this glass. Two learned potentials were used, both NEPs fitted to r²SCAN-D3. The second is the first, fitted further with 1,739 structures of Sb with S, Se or Te. The second quenched this cell from the melt, at the density of its own larger glasses. The first's quench, which is also among the runs, only gave the glass's own record its density. r²SCAN-D3 in the DFT code relaxed the atoms without spin, with the volume held, and HSE06 was run on the result. A gap lies between a cell's highest filled and lowest empty levels at Γ. The gap without tail states leaves about four orbitals per hundred atoms out of each band. The formation energy is from the elements' crystals, with no correction. The quench is many orders of magnitude faster than any real melt's, and the glass has no hydrogen or pores, so a deposited film may be denser or lighter. This composition may crystallise or unmix when it is really melted. The potentials' structures are approximate, which can leave the gaps a little too narrow, and the second's haven't been compared with measurements. No glass with Sb and without Ge was compared with measurements.", "check_against_measurements": "None of these values has been checked against measurements.", "atoms_in_the_cell": {"As": 13, "Sb": 7, "Se": 62}, "shows_crystalline_order": false, "formation_energy_ev_per_atom": -0.003, "r2scan_gap_ev": null, "r2scan_gap_without_tail_states_ev": 1.448, "hse06_gap_ev": null, "hse06_gap_without_tail_states_ev": 1.937, "relaxation": {"converged": true, "largest_force_left_ev_per_angstrom": 0.02}, "structure_from_the_learned_potential": {"cubic_cell_side_angstrom": 13.615, "positions_angstrom": {"As": [[8.64, 12.916, 1.182], [12.429, 1.283, 13.452], [5.013, 6.326, 2.591], [10.463, 7.664, 1.979], [5.626, 13.164, 3.013], [12.477, 11.411, 0.142], [10.115, 4.583, 8.912], [7.087, 8.991, 1.678], [7.913, 8.373, 3.929], [7.644, 11.517, 8.735], [12.756, 4.881, 6.263], [1.882, 7.378, 8.085], [7.521, 3.111, 7.445]], "Sb": [[8.05, 0.431, 11.105], [1.976, 3.106, 3.926], [3.407, 11.774, 7.354], [3.131, 0.25, 13.471], [0.679, 1.835, 9.34], [0.615, 7.379, 2.126], [13.304, 9.666, 6.289]], "Se": [[8.392, 1.703, 1.063], [7.588, 2.853, 5.023], [9.368, 13.111, 9.065], [1.006, 5.73, 9.659], [3.522, 9.618, 0.409], [5.303, 3.231, 4.512], [10.909, 10.252, 10.209], [2.043, 11.878, 9.596], [4.746, 9.514, 7.733], [11.512, 6.358, 0.221], [6.226, 12.199, 10.5], [10.786, 5.866, 5.219], [6.641, 13.195, 6.709], [10.235, 11.391, 5.817], [9.39, 12.394, 12.607], [10.318, 2.202, 2.348], [7.067, 4.301, 11.595], [9.273, 9.344, 0.697], [12.202, 9.061, 2.733], [5.476, 1.444, 13.041], [5.141, 2.945, 11.232], [12.7, 5.14, 1.828], [7.321, 10.573, 4.871], [6.319, 12.244, 0.864], [10.079, 0.945, 4.324], [2.456, 9.434, 2.44], [8.756, 9.409, 9.923], [3.666, 8.367, 9.436], [11.762, 8.629, 11.728], [1.047, 6.876, 4.698], [10.33, 7.548, 6.8], [0.351, 2.998, 12.523], [2.272, 3.879, 8.953], [5.944, 1.357, 8.021], [6.336, 6.399, 10.886], [3.115, 7.64, 12.785], [2.646, 5.975, 0.697], [6.177, 6.925, 4.701], [2.802, 0.457, 10.158], [10.752, 12.362, 3.742], [10.925, 4.208, 11.184], [13.33, 13.042, 12.203], [2.79, 1.828, 6.079], [7.1, 6.492, 8.65], [0.439, 12.041, 1.871], [5.827, 4.815, 7.653], [13.523, 0.702, 2.101], [1.97, 10.634, 5.523], [2.836, 5.403, 4.9], [11.27, 6.677, 8.771], [6.724, 6.764, 0.924], [5.507, 3.969, 2.296], [5.112, 11.024, 4.152], [2.27, 2.704, 0.202], [10.928, 1.884, 11.125], [0.076, 9.63, 12.623], [0.875, 0.786, 6.903], [12.192, 11.936, 7.016], [3.378, 0.109, 2.505], [11.658, 3.178, 7.684], [13.051, 3.307, 4.454], [0.354, 9.094, 8.72]]}}, "structure_relaxed_by_dft": {"cubic_cell_side_angstrom": 13.615, "positions_angstrom": {"As": [[8.721, 13.049, 1.114], [12.093, 1.169, 13.145], [5.185, 6.158, 2.672], [10.486, 7.644, 2.039], [5.719, 13.07, 3.009], [12.586, 11.341, 0.025], [10.138, 4.784, 8.696], [7.148, 8.785, 1.873], [7.829, 8.393, 4.234], [7.41, 11.88, 8.324], [12.801, 4.931, 6.32], [2.085, 7.273, 8.169], [7.515, 3.287, 8.054]], "Sb": [[7.966, 0.549, 10.954], [1.985, 3.128, 3.907], [3.199, 11.803, 7.324], [3.271, 0.096, 13.381], [0.629, 1.796, 9.12], [0.686, 7.31, 2.122], [13.275, 9.669, 6.329]], "Se": [[8.332, 1.823, 1.237], [7.977, 3.373, 5.699], [9.235, 13.383, 8.834], [1.412, 5.618, 9.815], [4.084, 8.673, 0.45], [5.665, 3.189, 5.06], [10.855, 10.444, 10.062], [1.89, 11.819, 9.584], [4.687, 9.592, 7.612], [11.332, 6.293, 0.238], [6.217, 12.234, 10.327], [11.082, 6.084, 5.066], [6.341, 0.029, 6.796], [10.253, 11.431, 5.938], [9.353, 12.562, 12.499], [10.157, 2.251, 2.727], [7.402, 4.072, 11.72], [9.252, 9.4, 0.928], [12.407, 9.088, 2.434], [5.613, 1.411, 13.036], [5.079, 3.361, 11.772], [12.553, 5.205, 1.949], [7.098, 10.547, 5.047], [6.431, 12.272, 0.845], [9.796, 0.845, 4.515], [2.302, 9.518, 1.675], [9.079, 9.421, 9.123], [3.916, 8.284, 9.378], [11.438, 8.811, 11.752], [1.133, 6.843, 4.699], [10.297, 7.598, 6.827], [0.247, 2.754, 12.432], [2.237, 3.774, 8.514], [5.662, 1.686, 8.235], [7.127, 6.366, 11.583], [2.982, 7.381, 12.433], [1.843, 5.892, 0.183], [5.956, 7.021, 4.808], [2.754, 0.391, 9.978], [10.998, 12.396, 3.961], [10.597, 4.225, 11.001], [13.0, 12.964, 11.888], [2.78, 1.578, 5.922], [7.393, 6.705, 9.214], [0.748, 12.182, 1.438], [5.934, 5.1, 8.346], [12.892, 0.387, 1.827], [1.738, 10.798, 5.4], [2.95, 5.412, 4.878], [11.536, 6.735, 8.62], [7.224, 6.436, 1.382], [5.579, 3.705, 2.826], [5.006, 10.999, 4.057], [2.024, 2.356, 0.251], [10.805, 1.929, 10.672], [13.563, 9.532, 12.348], [0.76, 0.686, 6.719], [12.088, 11.746, 7.419], [3.503, 0.159, 2.432], [11.558, 3.192, 7.522], [13.109, 3.355, 4.466], [0.461, 8.97, 8.717]]}}, "notes_on_the_results": {"why_null": "Values of r2scan_gap_ev and hse06_gap_ev that aren't known to be sound are left out."}, "run_times": ["the first learned potential's quench at 0.5 K/ps in LAMMPS, 4 melts to a run, 4 runs (400 atoms): 4,062 to 4,581 s each on 4 vCPUs (AMD EPYC, Intel Xeon).", "the second learned potential's quench at 0.5 K/ps in LAMMPS, 16 melts to a run: 6,333 s on 16 vCPUs (AMD EPYC).", "the second learned potential's quench of small cells in LAMMPS, 6 cells to a run: 140 s on 8 vCPUs (AMD EPYC).", "r²SCAN-D3 relaxation of the atoms in the DFT code, 6 cells to a run: 491 s on 16 vCPUs (Intel Xeon).", "HSE06 single point, 6 cells to a run: 795 s on 16 vCPUs (Intel Xeon).", "r²SCAN-D3 single point, 6 cells to a run: 90 s on 16 vCPUs (AMD EPYC)."]}